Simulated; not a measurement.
{"series": "Ordered monolayers: R = 1H,1H,2H,2H-perfluorodecyl; bare Rh(111); 2.68 molecules per nm²", "what_changes": "the head", "about": "These values are gathered from the members' own records, and the series may have further members that aren't given here. A pair of members is compared in the methods that have both. The methods disagree on it if two put it in opposite orders, each by more than any stated margin, and it's otherwise too close to tell if one is within that margin. Signs are counted likewise. A percentage is null where the mean size is within the margin. Agreement between methods doesn't show that they're right.", "quantities": [{"quantity": "the energy of the equation, per molecule, in eV", "methods_and_checks": ["Plane-wave PAW DFT in VASP 6.6.1, at 0 K with no vibrations. rev-vdW-DF2 relaxed the structures, and r²SCAN+rVV10, optB88-vdW and BEEF-vdW are single points on those. These calculations missed our marks against measured monolayers, as their changes of work function are off by 69 to 87%, mostly too negative, and their energies are unchecked. A second, harder search of 55 random layers found a packing over 0.1 eV lower for 3 of them, by up to 0.3 eV (16%). It moved their changes of work function, which depend strongly on the packing, by about 0.14 eV (12%) on average, and by up to 1.6 eV."], "members": [{"member": "R–COOH → RCOO* + ½ H₂", "rev-vdW-DF2": -1.56, "r²SCAN+rVV10": -1.9, "optB88-vdW": -2.1, "BEEF-vdW": -1.46}, {"member": "R–C≡CH → RCC* + ½ H₂", "rev-vdW-DF2": -2.71, "r²SCAN+rVV10": -3.14, "optB88-vdW": -2.98, "BEEF-vdW": -2.3}, {"member": "R–NH₂ → RNH₂*", "rev-vdW-DF2": -1.91, "r²SCAN+rVV10": -2.25, "optB88-vdW": -2.39, "BEEF-vdW": -1.66}, {"member": "R–OH → RO* + ½ H₂", "rev-vdW-DF2": -0.96, "r²SCAN+rVV10": -1.26, "optB88-vdW": -1.47, "BEEF-vdW": -0.86}, {"member": "R–PO(OH)₂ → RPO₃* + H₂", "rev-vdW-DF2": -1.47, "r²SCAN+rVV10": -1.83, "optB88-vdW": -1.99, "BEEF-vdW": -1.25}, {"member": "R–PO(OH)₂ → RPO₃H* + ½ H₂", "rev-vdW-DF2": -1.89, "r²SCAN+rVV10": -2.33, "optB88-vdW": -2.45, "BEEF-vdW": -1.67}, {"member": "R–SH → RS* + ½ H₂", "rev-vdW-DF2": -2.65, "r²SCAN+rVV10": -3.01, "optB88-vdW": -3.06, "BEEF-vdW": -2.43}, {"member": "R–SO₃H → RSO₃* + ½ H₂", "rev-vdW-DF2": -1.81, "r²SCAN+rVV10": -2.28, "optB88-vdW": -2.33, "BEEF-vdW": -1.66}], "agreement": {"margin": 0.1, "all methods": {"on_each_member's_sign": {"agree": 8, "disagree": 0}, "on_each_pair's_order": {"agree": 23, "disagree": 1, "too_close_to_tell": 4}}, "r²SCAN+rVV10 against rev-vdW-DF2": {"on_each_member's_sign": {"agree": 8, "disagree": 0}, "on_each_pair's_order": {"agree": 23, "disagree": 0, "too_close_to_tell": 5}, "mean_difference": -0.38, "mean_absolute_difference_as_percent_of_the_mean_size": 20.3, "mean_absolute_difference_in_changes_between_members_as_percent_of_their_mean_size": 10.2}, "optB88-vdW against rev-vdW-DF2": {"on_each_member's_sign": {"agree": 8, "disagree": 0}, "on_each_pair's_order": {"agree": 23, "disagree": 0, "too_close_to_tell": 5}, "mean_difference": -0.476, "mean_absolute_difference_as_percent_of_the_mean_size": 25.5, "mean_absolute_difference_in_changes_between_members_as_percent_of_their_mean_size": 14.6}, "BEEF-vdW against rev-vdW-DF2": {"on_each_member's_sign": {"agree": 8, "disagree": 0}, "on_each_pair's_order": {"agree": 23, "disagree": 0, "too_close_to_tell": 5}, "mean_difference": 0.209, "mean_absolute_difference_as_percent_of_the_mean_size": 11.2, "mean_absolute_difference_in_changes_between_members_as_percent_of_their_mean_size": 16.2}}}, {"quantity": "the change of work function, in eV", "methods_and_checks": ["Plane-wave PAW DFT in VASP 6.6.1, at 0 K with no vibrations. rev-vdW-DF2 relaxed the structures, and r²SCAN+rVV10, optB88-vdW and BEEF-vdW are single points on those. These calculations missed our marks against measured monolayers, as their changes of work function are off by 69 to 87%, mostly too negative, and their energies are unchecked. A second, harder search of 55 random layers found a packing over 0.1 eV lower for 3 of them, by up to 0.3 eV (16%). It moved their changes of work function, which depend strongly on the packing, by about 0.14 eV (12%) on average, and by up to 1.6 eV."], "members": [{"member": "R–COOH → RCOO* + ½ H₂", "rev-vdW-DF2": -0.84, "r²SCAN+rVV10": -0.81, "optB88-vdW": -0.8, "BEEF-vdW": -0.68}, {"member": "R–C≡CH → RCC* + ½ H₂", "rev-vdW-DF2": -0.16, "r²SCAN+rVV10": -0.13, "optB88-vdW": -0.12, "BEEF-vdW": -0.02}, {"member": "R–NH₂ → RNH₂*", "rev-vdW-DF2": -1.42, "r²SCAN+rVV10": -1.42, "optB88-vdW": -1.41, "BEEF-vdW": -1.32}, {"member": "R–OH → RO* + ½ H₂", "rev-vdW-DF2": -0.7, "r²SCAN+rVV10": -0.64, "optB88-vdW": -0.68, "BEEF-vdW": -0.55}, {"member": "R–PO(OH)₂ → RPO₃* + H₂", "rev-vdW-DF2": 0.96, "r²SCAN+rVV10": 1.11, "optB88-vdW": 1.02, "BEEF-vdW": 1.19}, {"member": "R–PO(OH)₂ → RPO₃H* + ½ H₂", "rev-vdW-DF2": -0.09, "r²SCAN+rVV10": -0.03, "optB88-vdW": -0.05, "BEEF-vdW": 0.09}, {"member": "R–SH → RS* + ½ H₂", "rev-vdW-DF2": -0.23, "r²SCAN+rVV10": -0.18, "optB88-vdW": -0.19, "BEEF-vdW": -0.08}, {"member": "R–SO₃H → RSO₃* + ½ H₂", "rev-vdW-DF2": -0.41, "r²SCAN+rVV10": -0.37, "optB88-vdW": -0.37, "BEEF-vdW": -0.21}], "agreement": {"margin": 0.3, "all methods": {"on_each_member's_sign": {"agree": 4, "disagree": 0, "too_close_to_tell": 4}, "on_each_pair's_order": {"agree": 20, "disagree": 0, "too_close_to_tell": 8}}, "r²SCAN+rVV10 against rev-vdW-DF2": {"on_each_member's_sign": {"agree": 5, "disagree": 0, "too_close_to_tell": 3}, "on_each_pair's_order": {"agree": 21, "disagree": 0, "too_close_to_tell": 7}, "mean_difference": 0.0525, "mean_absolute_difference_as_percent_of_the_mean_size": 8.7, "mean_absolute_difference_in_changes_between_members_as_percent_of_their_mean_size": 5.9}, "optB88-vdW against rev-vdW-DF2": {"on_each_member's_sign": {"agree": 5, "disagree": 0, "too_close_to_tell": 3}, "on_each_pair's_order": {"agree": 21, "disagree": 0, "too_close_to_tell": 7}, "mean_difference": 0.0362, "mean_absolute_difference_as_percent_of_the_mean_size": 6.0, "mean_absolute_difference_in_changes_between_members_as_percent_of_their_mean_size": 2.0}, "BEEF-vdW against rev-vdW-DF2": {"on_each_member's_sign": {"agree": 4, "disagree": 0, "too_close_to_tell": 4}, "on_each_pair's_order": {"agree": 20, "disagree": 0, "too_close_to_tell": 8}, "mean_difference": 0.164, "mean_absolute_difference_as_percent_of_the_mean_size": 27.2, "mean_absolute_difference_in_changes_between_members_as_percent_of_their_mean_size": 5.9}}}]}